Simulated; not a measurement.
{"formula": "Sr2Zr3O8", "space_group": "C2/m", "property": "Bader charges", "method": {"name": "r²SCAN, with Bader's analysis of the density", "program": "our DFT code", "known_error": "In our tests on over 100 crystals, our DFT code's and VASP's mean charges of an element differed by 0.01 e in the median, and by about 0.3 e at most, in perchlorates, where our DFT code's match a calculation with all the electrons."}, "notes": ["Sites are numbered by element in the order of the structure's list, and are given only where an element's atoms differ by 0.05 e or more.", "A Bader charge is not an oxidation state: in a salt it's usually smaller, and in an alloy it also counts how the atoms share the space.", "Our own script averages the atoms' charges, and gives any maximum of the density on a bond between two like atoms of a non-metal or metalloid to those atoms.", "The remaining notes are on the crystal's structure and ground state.", "The gap in r²SCAN is typically 20 to 30% too narrow, by our tests."], "structure": {"cell": {"a": 11.857, "b": 6.581, "c": 5.492, "beta": 110.93}, "sites": [["Sr", "4i", 0.2801, 0, 0.842], ["Zr", "2a", 0, 0, 0], ["Zr", "4h", 0, 0.2631, 0.5], ["O", "4i", 0.0966, 0, 0.4079], ["O", "4i", 0.3972, 0, 0.5465], ["O", "8j", 0.1037, 0.2163, 0.8916]], "relaxed_in": "r²SCAN", "starting_structure": "a guess, made by putting other elements into a structure that a learned potential had relaxed, and scaling its cell"}, "values": {"mean_charges_e": {"Sr": 1.65, "Zr": 2.62, "O": -1.39}, "charges_of_unlike_sites_e": {"O1": -1.41, "O2": -1.36, "O3": -1.4}, "mean_basin_volumes_Å3": {"Sr": 18.2, "Zr": 10.3, "O": 16.6}}, "ground_state": {"method": "r²SCAN", "program": "our DFT code", "energy_above_hull_meV_per_atom": 62, "magnetic_order": "none"}, "run_times": {"this_property": ["Our DFT code, r²SCAN single point with Bader charges (13 atoms, 216 k-points): 27 s on 4 vCPUs (AMD EPYC)."]}}